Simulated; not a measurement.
{"material": "P-4m2 InGaAs₂(100) [zincblende (110)] on Pnnm CaCl₂(110)", "family": "junctions of semiconductors and insulators", "design": {"substrate": "CaCl2", "film": "InGaAs2", "fit": 1}, "method": "One abrupt interface between two stoichiometric slabs in vacuum, at 0 K, with the film strained to the substrate. Indices are on the axes of each space group's standard setting. Each crystal was relaxed beforehand in r²SCAN+rVV10 in VASP. The learned potential PET-MAD ranked its faces and endings, and with D3 chose the arrangement, and but for magnetic metals and some other magnets set the film's thinning and inner displacements and each slab's far face, which DFT holds as they are. r²SCAN+rVV10 in our DFT code (PAW, 480 eV, dipole correction) relaxed up to 6 Å on each side of the interface, and the same atoms of each slab alone, for up to three pairs of endings. The values are those of the pair with the highest work of separation less the cost of its two cuts, which is the potential's less what the bare slabs gain in DFT. Band edges are those of the unstrained bulk crystals in HSE06, plus any spin–orbit shift from r²SCAN in VASP, lined up by the atoms' potentials in each slab's middle, and followed to the interface along any field there.", "check_against_measurements": {"summary": "The valence offsets were compared with published measurements on 103 pairs, whatever face was measured, and the conduction offsets on 40, many of them derived from measured gaps. They were 0.91 and 0.93 eV off (root mean square). Half of the valence offsets were within 0.38 eV, but 19 missed by over 1 eV, and the worst by 3.9 eV. Sorted afterwards, those with a face that is said to be made neutral by a partly filled plane, or with a warning of a field, did no better than predicting no change, and those with a gap of over 6 eV were about 1.2 eV off. The work and the dipole are unchecked. About a fifth of the library was added after this comparison: most of its magnets, ordered alloys and semimetals, every crystal of over 24 atoms, and those with Pr, Nd or a noble gas.", "properties": {"valence offset": {"bar": "missed, with a mean error in a change of 0.92 eV, against a bar of 0.35 and 1.76 for predicting no change", "least_change_taken_as_resolved": "0.95 eV"}, "conduction offset": {"bar": "missed, with a mean error in a change of 0.70 eV, against a bar of 0.35 and 1.42 for predicting no change", "least_change_taken_as_resolved": "0.95 eV"}}}, "warnings": ["Under this face, InGaAs₂'s ordered cell has planes with unlike shares of In and Ga, where a random alloy's are alike. So its bare levels and the values belong to this ordering and ending, and needn't be the alloy's.", "InGaAs₂ is a small ordered cell, which stands for a crystal whose mixed atoms are usually disordered. Its gap and band edges may differ from a random one's by a few tenths of an eV.", "Nothing tests how far the two crystals would react in time, or whether this interface could be grown. Other faces, endings or oxygen contents can give very different values."], "caution": "Some of these results are doubtful; see the notes after them.", "substrate": {"formula": "CaCl2", "space_group": "Pnnm", "lattice_lengths_A": [6.204, 6.471, 4.142], "face": "(110)", "cells_in_the_ending": 1, "outer_planes_before_relaxing": "Cl, Ca₂Cl at 1.7 Å, Cl at 2.1 Å", "on_the_relaxed_bare_face": "each element's outermost atom lies at a depth of 0.0 Å for Cl and 1.6 Å for Ca", "hse06_gap_eV": 7.04, "r2scan_rvv10_gap_without_spin_orbit_coupling_eV": 6.0, "spin_orbit_coupling_included": false, "bare_ionisation_energy_eV": 8.92, "bare_electron_affinity_eV": 1.88}, "film": {"formula": "InGaAs2", "space_group": "P-4m2", "lattice_lengths_A": [4.129, 4.129, 5.929], "face": "(100)", "cells_in_the_ending": 1, "outer_planes_before_relaxing": "GaAs, InAs at 2.1 Å", "on_the_relaxed_bare_face": "each element's outermost atom lies at a depth of 0.0 Å for As, 0.8 Å for Ga and 2.2 Å for In", "note": "The lattice lengths are the unstrained crystal's, and the bare levels the strained film's.", "hse06_gap_eV": 0.56, "r2scan_rvv10_gap_without_spin_orbit_coupling_eV": 0.33, "spin_orbit_coupling_included": true, "bare_ionisation_energy_eV": 5.2, "bare_electron_affinity_eV": 4.64}, "fit": "3 cells of InGaAs₂(100) on 2 of CaCl₂(110), with [010] along [001], in 74.3 Å² and 132 atoms; the film is strained by +0.8% and +0.3% in the plane and −0.3% along its normal", "values": {"valence_offset_eV": 3.41, "conduction_offset_eV": -3.08, "work_of_separation_J_per_m2": 0.38, "shortest_distance_across_A": 2.44, "interface_dipole_eV": -0.31, "alignment": "straddling (type I), with the lower conduction edge in InGaAs₂ and the higher valence edge in InGaAs₂"}, "standard_errors": {"work_of_separation_J_per_m2": 0.01, "valence_offset_eV": 0.1, "conduction_offset_eV": 0.1, "interface_dipole_eV": 0.02, "shortest_distance_across_A": 0.11}, "definitions": {"valence_offset_eV": "The film's valence edge less the substrate's.", "conduction_offset_eV": "The film's conduction edge less the substrate's.", "work_of_separation_J_per_m2": "The energy to part the interface into two relaxed slabs, with the film still strained.", "shortest_distance_across_A": "The shortest distance between an atom of the substrate and one of the film.", "interface_dipole_eV": "How far joining raises the film's levels against the substrate's, from where a common vacuum level puts them.", "standard_errors": "Rough allowances for tied endings, a field in a slab, charge in r²SCAN's bands or a semimetal's gap on the k-mesh. They aren't statistical, and leave out the method's own error."}, "search": ["the learned potential PET-MAD, with D3's dispersion, relaxed 32 placings of 2 pairs of endings, and has a work of separation of 0.35 J/m² for this one", "CaCl₂ ends, before relaxing and in one cell of its face, in Cl, Ca₂Cl at 1.7 Å, Cl at 2.1 Å", "InGaAs₂ ends, before relaxing and in one cell of its face, in GaAs, InAs at 2.1 Å", "InGaAs₂'s indices are on its ordered cell's axes, and its (100) is the (110) face of its parent zincblende"], "other_endings": ["in the same DFT with InGaAs₂ ending in InAs, GaAs at 2.1 Å, which ranks 0.01 J/m² behind: valence offset +3.60 eV, conduction offset −2.89 eV, dipole −0.35 eV and work of separation 0.37 J/m², with a bare ionisation energy of 4.97 eV for InGaAs₂ and In–Cl nearest across (its joined cell's furthest atom, of Cl, moved 2.09 Å; less sure, for a rearranged joined cell)", "another pair of endings ties with the first, in this ranking or in the potential's alone, so its values could have come first"], "bonding": "shortest distance across 2.44 Å (Ga–Cl, the film's atom first); contacts within 1.17 times their covalent radii and 0.7 Å of both atoms' shortest: Ga–Cl 2.7 per nm² at 2.44–2.60 Å, As–Ca 4.0 per nm² at 3.06–3.30 Å", "structure": {"cell_A": [[4.142, 0.0, 0.0], [0.0, 17.929, 0.0], [0.0, 0.0, 60.48]], "symbols": "Cl Cl Ca Ca Cl Cl Cl Cl Ca Ca Cl Cl Cl Cl Ca Ca Cl Cl Cl Cl Ca Ca Cl Cl Cl Cl Ca Ca Cl Cl Cl Cl Ca Ca Cl Cl Cl Cl Ca Ca Cl Cl Cl Cl Ca Ca Cl Cl Cl Cl Ca Ca Cl Cl Cl Cl Ca Ca Cl Cl In As Ga As In As Ga As In As Ga As In As Ga As In As Ga As In As Ga As In As Ga As In As Ga As In As Ga As In As Ga As In As Ga As In As Ga As In As Ga As In As Ga As In As Ga As In As Ga As In As Ga As In As Ga As", "substrate_atoms": 60, "positions_from_the_learned_potential_A": [[4.14, 4.21, 7.5], [2.07, 0.99, 8.64], [4.14, 8.3, 9.3], [2.07, 3.8, 9.12], [2.07, 6.58, 9.59], [4.14, 3.45, 10.97], [4.14, 8.75, 11.92], [2.07, 5.68, 13.39], [0.0, 3.91, 13.67], [2.07, 8.4, 13.67], [2.07, 2.15, 13.95], [0.0, 8.19, 15.45], [0.0, 4.31, 16.38], [2.07, 1.39, 17.87], [0.0, 8.59, 18.15], [2.07, 4.1, 18.15], [2.07, 6.82, 18.43], [0.0, 3.9, 19.93], [0.0, 0.02, 20.85], [2.07, 6.06, 22.35], [0.0, 4.29, 22.63], [2.07, 8.78, 22.63], [2.07, 2.53, 22.91], [3.99, 8.48, 24.54], [0.26, 4.62, 25.69], [2.23, 1.44, 26.07], [0.09, 17.81, 26.98], [2.38, 3.76, 27.3], [1.2, 7.72, 28.2], [0.41, 2.3, 28.67], [4.14, 13.18, 7.5], [2.07, 9.95, 8.64], [4.14, 17.26, 9.3], [2.07, 12.77, 9.12], [2.07, 15.54, 9.59], [4.14, 12.42, 10.97], [4.14, 17.71, 11.92], [2.07, 14.64, 13.39], [0.0, 12.88, 13.67], [2.07, 17.36, 13.67], [2.07, 11.11, 13.95], [0.0, 17.16, 15.45], [0.0, 13.27, 16.38], [2.07, 10.35, 17.87], [0.0, 17.55, 18.15], [2.07, 13.07, 18.15], [2.07, 15.79, 18.43], [0.0, 12.86, 19.93], [0.0, 8.98, 20.85], [2.07, 15.02, 22.35], [0.0, 13.26, 22.63], [2.07, 17.74, 22.63], [2.07, 11.49, 22.91], [0.03, 17.32, 24.26], [0.12, 13.67, 25.24], [1.33, 10.87, 26.56], [3.34, 9.26, 27.24], [2.25, 13.44, 26.97], [2.14, 16.06, 26.75], [0.28, 13.96, 28.72], [2.91, 15.19, 52.34], [0.84, 1.83, 52.98], [0.85, 0.68, 50.8], [2.92, 17.23, 50.75], [2.91, 15.6, 48.66], [0.84, 2.02, 48.68], [0.84, 0.67, 46.62], [2.91, 17.22, 46.62], [2.91, 15.61, 44.56], [0.84, 2.05, 44.56], [0.84, 0.67, 42.5], [2.91, 17.22, 42.5], [2.91, 15.61, 40.44], [0.84, 2.05, 40.44], [0.84, 0.67, 38.38], [2.91, 17.22, 38.38], [2.91, 15.61, 36.33], [0.84, 2.05, 36.33], [0.86, 0.62, 34.33], [2.93, 17.16, 34.21], [2.94, 15.6, 32.03], [0.89, 2.16, 32.41], [0.88, 0.55, 30.63], [2.97, 17.29, 29.97], [2.91, 3.23, 52.34], [0.84, 7.81, 52.98], [0.85, 6.65, 50.8], [2.92, 5.27, 50.75], [2.91, 3.64, 48.66], [0.84, 8.0, 48.68], [0.84, 6.64, 46.62], [2.91, 5.27, 46.62], [2.91, 3.65, 44.56], [0.84, 8.03, 44.56], [0.84, 6.64, 42.5], [2.91, 5.27, 42.5], [2.91, 3.65, 40.44], [0.84, 8.03, 40.44], [0.84, 6.64, 38.38], [2.91, 5.27, 38.38], [2.91, 3.65, 36.33], [0.84, 8.03, 36.33], [0.83, 6.64, 34.3], [2.91, 5.28, 34.26], [2.96, 3.72, 32.14], [0.8, 8.04, 32.26], [0.88, 6.42, 30.45], [2.93, 5.18, 29.95], [2.91, 9.21, 52.34], [0.84, 13.78, 52.98], [0.85, 12.63, 50.8], [2.92, 11.25, 50.75], [2.91, 9.62, 48.66], [0.84, 13.97, 48.68], [0.84, 12.62, 46.62], [2.91, 11.24, 46.62], [2.91, 9.63, 44.56], [0.84, 14.0, 44.56], [0.84, 12.62, 42.5], [2.91, 11.24, 42.5], [2.91, 9.63, 40.44], [0.84, 14.0, 40.44], [0.84, 12.62, 38.38], [2.91, 11.24, 38.38], [2.91, 9.63, 36.33], [0.84, 14.0, 36.33], [0.85, 12.61, 34.29], [2.92, 11.22, 34.23], [2.86, 9.64, 32.12], [0.86, 13.97, 32.23], [0.76, 12.29, 30.44], [2.87, 11.01, 29.89]], "relaxed_positions_A": [[4.14, 4.21, 7.5], [2.07, 0.99, 8.64], [4.14, 8.3, 9.3], [2.07, 3.8, 9.12], [2.07, 6.58, 9.59], [4.14, 3.45, 10.97], [4.14, 8.75, 11.92], [2.07, 5.68, 13.39], [0.0, 3.91, 13.67], [2.07, 8.4, 13.67], [2.07, 2.15, 13.95], [0.0, 8.19, 15.45], [0.0, 4.31, 16.38], [2.07, 1.39, 17.87], [0.0, 8.59, 18.15], [2.07, 4.1, 18.15], [2.07, 6.82, 18.43], [0.0, 3.9, 19.93], [0.0, 0.02, 20.85], [2.07, 6.06, 22.35], [0.0, 4.29, 22.63], [2.07, 8.78, 22.63], [2.07, 2.53, 22.91], [4.0, 8.49, 24.54], [0.26, 4.64, 25.68], [2.24, 1.46, 26.06], [0.1, 17.83, 26.96], [2.38, 3.77, 27.3], [1.22, 7.74, 28.22], [0.4, 2.32, 28.67], [4.14, 13.18, 7.5], [2.07, 9.95, 8.64], [4.14, 17.26, 9.3], [2.07, 12.77, 9.12], [2.07, 15.54, 9.59], [4.14, 12.42, 10.97], [4.14, 17.71, 11.92], [2.07, 14.64, 13.39], [0.0, 12.88, 13.67], [2.07, 17.36, 13.67], [2.07, 11.11, 13.95], [0.0, 17.16, 15.45], [0.0, 13.27, 16.38], [2.07, 10.35, 17.87], [0.0, 17.55, 18.15], [2.07, 13.07, 18.15], [2.07, 15.79, 18.43], [0.0, 12.86, 19.93], [0.0, 8.98, 20.85], [2.07, 15.02, 22.35], [0.0, 13.26, 22.63], [2.07, 17.74, 22.63], [2.07, 11.49, 22.91], [0.03, 17.32, 24.26], [0.12, 13.68, 25.24], [1.35, 10.89, 26.58], [3.37, 9.27, 27.24], [2.26, 13.46, 26.96], [2.16, 16.09, 26.76], [0.28, 13.97, 28.73], [2.91, 15.19, 52.34], [0.84, 1.83, 52.98], [0.85, 0.68, 50.8], [2.92, 17.23, 50.75], [2.92, 15.6, 48.66], [0.85, 2.02, 48.68], [0.84, 0.67, 46.62], [2.92, 17.22, 46.62], [2.91, 15.61, 44.56], [0.84, 2.05, 44.56], [0.84, 0.67, 42.5], [2.92, 17.22, 42.5], [2.91, 15.61, 40.44], [0.84, 2.05, 40.44], [0.84, 0.67, 38.38], [2.92, 17.22, 38.38], [2.91, 15.61, 36.33], [0.84, 2.05, 36.33], [0.85, 0.63, 34.32], [2.92, 17.16, 34.19], [2.93, 15.61, 32.0], [0.88, 2.15, 32.38], [0.85, 0.53, 30.59], [2.94, 17.27, 29.94], [2.91, 3.23, 52.34], [0.84, 7.81, 52.98], [0.85, 6.65, 50.8], [2.92, 5.27, 50.75], [2.92, 3.64, 48.66], [0.85, 8.0, 48.68], [0.84, 6.64, 46.62], [2.92, 5.27, 46.62], [2.91, 3.65, 44.56], [0.84, 8.03, 44.56], [0.84, 6.64, 42.5], [2.92, 5.27, 42.5], [2.91, 3.65, 40.44], [0.84, 8.03, 40.44], [0.84, 6.64, 38.38], [2.92, 5.27, 38.38], [2.91, 3.65, 36.33], [0.84, 8.03, 36.33], [0.83, 6.63, 34.3], [2.91, 5.27, 34.24], [2.95, 3.72, 32.12], [0.8, 8.04, 32.27], [0.88, 6.44, 30.44], [2.93, 5.21, 29.94], [2.91, 9.21, 52.34], [0.84, 13.78, 52.98], [0.85, 12.63, 50.8], [2.92, 11.25, 50.75], [2.92, 9.62, 48.66], [0.85, 13.97, 48.68], [0.84, 12.62, 46.62], [2.92, 11.24, 46.62], [2.91, 9.63, 44.56], [0.84, 14.0, 44.56], [0.84, 12.62, 42.5], [2.92, 11.24, 42.5], [2.91, 9.63, 40.44], [0.84, 14.0, 40.44], [0.84, 12.62, 38.38], [2.92, 11.24, 38.38], [2.91, 9.63, 36.33], [0.84, 14.0, 36.33], [0.85, 12.61, 34.29], [2.92, 11.23, 34.22], [2.87, 9.64, 32.11], [0.86, 13.98, 32.24], [0.76, 12.31, 30.44], [2.86, 11.04, 29.88]], "largest_force_eV_per_A": 0.07}, "notes_on_the_results": {"warnings": ["The joined cell has rearranged, moving an atom of Cl in CaCl₂ by 2.0 Å, and another search could end elsewhere."]}, "run_times": ["structure search with the learned potential PET-MAD and D3 (132 atoms): 260 s on 16 vCPUs (AMD EPYC).", "r²SCAN+rVV10 potentials and edges of a bulk crystal in our DFT code, 2 runs (4 to 6 atoms): 4 to 6 s each on 16 vCPUs (AMD EPYC).", "HSE06 band edges of a bulk crystal in our DFT code, 2 runs (4 to 6 atoms): 7 to 8 s each on 16 vCPUs (AMD EPYC).", "r²SCAN+rVV10 relaxation of a slab in our DFT code, 5 runs (60 to 132 atoms): 86 to 397 s each on 16 vCPUs (Intel Xeon).", "r²SCAN+rVV10 single point of a slab in our DFT code, 5 runs (60 to 132 atoms): 44 to 455 s each on 16 vCPUs (Intel Xeon)."]}